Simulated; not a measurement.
{"series": "Thermal ALD from Cu(hfac)(vtms) and Al(C2H5)3", "what_changes": "the film or its face", "about": "These values are gathered from the members' own records, and the series may have further members that aren't given here. A pair of members is compared in the methods that have both. The methods disagree on it if two put it in opposite orders, each by more than any stated margin, and it's otherwise too close to tell if one is within that margin. Signs are counted likewise. A percentage is null where the mean size is within the margin. Agreement between methods doesn't show that they're right.", "quantities": [{"quantity": "the lowest temperature at which one dose of the precursor by itself leaves a C atom a nm² in broken ligands, in K", "methods_and_checks": ["Our own mean-field simulations of thermal ALD on one face of the film, every 25 °C from 50 to 650 °C, with rate constants from plane-wave DFT: rev-vdW-DF2's structures and vibrations, and each functional's single points. Doses are 10 Pa of the precursor for 2 s and 100 Pa of each co-reactant for 10 s. optB88-vdW is close kin to rev-vdW-DF2, and RPBE has no dispersion, which can give a molecule a false barrier to landing. The model has only the film's own surface and buries free carbon only where a quantity says so, so it can miss the decomposition that ends a real window. It assumes that by-products never return, so that an uphill cycle can run, that a dose of Si or B limits itself, and that just one layer of a compound film can react in a cycle, and mixes freely. It also assumes that H and a co-reactant's own species don't crowd the precursor's, though in DFT's layers they do. Many windows rest on that, so a note gives rev-vdW-DF2's value with shared crowding where it differs. Each cycle has its own list of steps, whose choice can change a carbon-bearing precursor's growth hundreds of times, and decide whether there is any. A full layer can jam, since a step's products need their whole size in it, which can give a false lack of growth. Growth can be very sensitive to those sizes: making one residue 7% smaller cut one cycle's a hundredfold, and giving fragments that differ only in H their own sizes, in place of one, moved some onsets by over 200 K, in several functionals alike. Growth counts as the film's where it's near its composition, the precursor doesn't go on depositing with its residues, and no one foreign solid stays favoured, with over one atom a nm² of its foreign elements on the face, through all the doses (in unlimited growth, the precursor's) of the last cycle, or of most of the last ones where they swing. One usually is after some dose, so a real film may be impure. Growth doesn't count as self-limited where a longer dose of the precursor, or of a co-reactant with Al or Zn, was found to raise the deposit steeply, to several layers. All four functionals put every checked deposition from a halide, a carbonyl or RuO4 too far uphill, by about half of its enthalpy's mean size, so a lack of growth, or etching, may be false even where they agree. This model missed our pass mark against published processes (70% of each outcome right, and temperatures within 50 K, better than guessing their median and 75% in order). So did an earlier version, whose cases guided its changes. It ran at its own doses, on flat faces, and is fitted to no case, but wasn't built blind to any. Growth counted, self-limited or not, at any temperature that the paper tried, unless one foreign solid stayed favoured. The figures are rev-vdW-DF2's. Its new cases are too few for a pass. Of 6 processes that grew the metal, it grew it in 3, but all of those are just old cases with one more dose. In 6 that grew an oxide or a nitride, it grew no metal, but nothing else either. For 7 precursors, its temperatures of decomposition were a mean 219 K from the published ones (42% of the absolute temperature; +162 K with its sign), or 120 K (23%; +40 K) if their carbon can become graphite, against 85 K for guessing their median. Many of the published ones are only upper bounds, and one is disputed. On the old cases, which are no test of the changes, it grew the metal in 19 of the 24 that did (RPBE in 4, and rev-vdW-DF2 in 2 if every adsorbate crowds every other), and wrongly in 3 of the 11 that didn't. It was off by 78 K (16%; +58 K) in 18 lowest reported temperatures of growth, against 47 K for guessing, and by 267 K (50%; +255 K) in 8 of decomposition, or 126 K (24%; +37 K) with graphite, against 86 K. Temperatures outside 50 to 650 °C count as those ends, and without graphite 9 of the 15 precursors didn't decompose below 650 °C. Most of the processes that grew the metal burn the ligands of Ru, Rh or Ir, and none confirms the model's growth from a chloride, or of a silicide or an aluminide. The model also missed our pass mark on published processes for Co, Cu, Ni, Pt, W and four nitrides, with no silicide or aluminide among them. They were listed beforehand, but the model was then changed after runs on closely related cycles, and a few weren't calculated. In rev-vdW-DF2 it grew the metal in 13 of 15 that did (7 if every adsorbate crowds every other, and 4 in RPBE), though two of those were only a Cu precursor's own decomposition. The count stayed at 13 until more of nitrogen's steps were added, which made it 14, but that came after these results had been seen, so the gain is no test. It grew the metal in just 2 of 12 more that had been set aside as poorer tests. It grew a conducting nitride in 2 of 10 that did, and only from 450 °C. Of 28 that gave an oxide, another nitride or nothing, it wrongly grew the conductor in 11 (4 with that crowding), and nothing in 14. With O₂ or O₃ as the only co-reactant, all 12 processes of Co, Cu, Ni and W really gave oxides, but it gave the metal in 7. It was off by a mean 122 K (23% of the absolute temperature; +89 K with its sign) in 11 lowest reported temperatures of growth, most of all on the nitrides, against 79 K for guessing their median. In 11 temperatures of decomposition, many only bounds and none on Cu or Ni, it was off by 264 K (51%; +264 K), or 135 K (26%; +84 K) with graphite, against 66 K. Those figures count as 650 °C the 2 that didn't grow below that, and the 7 that didn't decompose (1 with graphite)."], "members": [{"member": "η₂-CuAl(001)", "note": "Perhaps lower in rev-vdW-DF2, r²SCAN+rVV10, optB88-vdW and RPBE. As the precursor lands, a ligand already lets go of much of its hold on the metal, so its binding includes that, and its first barriers aren't those of the whole molecule. Whether a search finds such a form is partly chance, and can make similar precursors' binding differ by over 2 eV. The precursor's carbon has no sink in the model's main runs, so any that stays shuts the face, and limits the growth by assumption. A lack of deposition by the precursor alone, or a window's upper end, is therefore no sign that it's stable. In the other limit, if its carbon can also become graphite with no barrier, which may be too easy, the precursor alone still stops up to 650 °C in rev-vdW-DF2. Other residues, or fragments that don't reach bare C, can still shut the face, so that is no sign of stability either. Near or below the simulated amounts of F*, DFT's layers rebuild the face or react, so their saturation is unsure, and a real face may go on reacting.", "rev-vdW-DF2": 323.0, "r²SCAN+rVV10": 323.0, "optB88-vdW": 323.0, "RPBE": 323.0}, {"member": "θ-CuAl₂(001)", "note": "Perhaps lower in rev-vdW-DF2, r²SCAN+rVV10, optB88-vdW and RPBE. The precursor's carbon has no sink in the model's main runs, so any that stays shuts the face, and limits the growth by assumption. A lack of deposition by the precursor alone, or a window's upper end, is therefore no sign that it's stable. In the other limit, if its carbon can also become graphite with no barrier, which may be too easy, the precursor alone still stops up to 650 °C in rev-vdW-DF2. Other residues, or fragments that don't reach bare C, can still shut the face, so that is no sign of stability either. Near or below the simulated amounts of F*, DFT's layers rebuild the face or react, so their saturation is unsure, and a real face may go on reacting.", "rev-vdW-DF2": 323.0, "r²SCAN+rVV10": 323.0, "optB88-vdW": 323.0, "RPBE": 323.0}, {"member": "θ-CuAl₂(101)", "note": "Perhaps lower in rev-vdW-DF2, r²SCAN+rVV10, optB88-vdW and RPBE. As the precursor lands, a ligand already lets go of much of its hold on the metal, so its binding includes that, and its first barriers aren't those of the whole molecule. Whether a search finds such a form is partly chance, and can make similar precursors' binding differ by over 2 eV. The precursor's carbon has no sink in the model's main runs, so any that stays shuts the face, and limits the growth by assumption. A lack of deposition by the precursor alone, or a window's upper end, is therefore no sign that it's stable. In the other limit, if its carbon can also become graphite with no barrier, which may be too easy, the precursor alone still stops up to 650 °C in rev-vdW-DF2. Other residues, or fragments that don't reach bare C, can still shut the face, so that is no sign of stability either. Near or below the simulated amounts of F*, DFT's layers rebuild the face or react, so their saturation is unsure, and a real face may go on reacting.", "rev-vdW-DF2": 323.0, "r²SCAN+rVV10": 323.0, "optB88-vdW": 323.0, "RPBE": 323.0}], "agreement": {"margin": 25.0, "all methods but RPBE": {"on_each_member's_sign": {"agree": 3, "disagree": 0}, "on_each_pair's_order": {"agree": 0, "disagree": 0, "too_close_to_tell": 3}}, "all methods": {"on_each_member's_sign": {"agree": 3, "disagree": 0}, "on_each_pair's_order": {"agree": 0, "disagree": 0, "too_close_to_tell": 3}}, "r²SCAN+rVV10 against rev-vdW-DF2": {"on_each_member's_sign": {"agree": 3, "disagree": 0}, "on_each_pair's_order": {"agree": 0, "disagree": 0, "too_close_to_tell": 3}, "mean_difference": 0.0, "mean_absolute_difference_as_percent_of_the_mean_size": 0.0, "mean_absolute_difference_in_changes_between_members_as_percent_of_their_mean_size": null}, "optB88-vdW against rev-vdW-DF2": {"on_each_member's_sign": {"agree": 3, "disagree": 0}, "on_each_pair's_order": {"agree": 0, "disagree": 0, "too_close_to_tell": 3}, "mean_difference": 0.0, "mean_absolute_difference_as_percent_of_the_mean_size": 0.0, "mean_absolute_difference_in_changes_between_members_as_percent_of_their_mean_size": null}, "RPBE against rev-vdW-DF2": {"on_each_member's_sign": {"agree": 3, "disagree": 0}, "on_each_pair's_order": {"agree": 0, "disagree": 0, "too_close_to_tell": 3}, "mean_difference": 0.0, "mean_absolute_difference_as_percent_of_the_mean_size": 0.0, "mean_absolute_difference_in_changes_between_members_as_percent_of_their_mean_size": null}}}, {"quantity": "the width of the film's window of self-limited growth up to 400 °C, in K (25 for each temperature in it)", "methods_and_checks": ["Our own mean-field simulations of thermal ALD on one face of the film, every 25 °C from 50 to 650 °C, with rate constants from plane-wave DFT: rev-vdW-DF2's structures and vibrations, and each functional's single points. Doses are 10 Pa of the precursor for 2 s and 100 Pa of each co-reactant for 10 s. optB88-vdW is close kin to rev-vdW-DF2, and RPBE has no dispersion, which can give a molecule a false barrier to landing. The model has only the film's own surface and buries free carbon only where a quantity says so, so it can miss the decomposition that ends a real window. It assumes that by-products never return, so that an uphill cycle can run, that a dose of Si or B limits itself, and that just one layer of a compound film can react in a cycle, and mixes freely. It also assumes that H and a co-reactant's own species don't crowd the precursor's, though in DFT's layers they do. Many windows rest on that, so a note gives rev-vdW-DF2's value with shared crowding where it differs. Each cycle has its own list of steps, whose choice can change a carbon-bearing precursor's growth hundreds of times, and decide whether there is any. A full layer can jam, since a step's products need their whole size in it, which can give a false lack of growth. Growth can be very sensitive to those sizes: making one residue 7% smaller cut one cycle's a hundredfold, and giving fragments that differ only in H their own sizes, in place of one, moved some onsets by over 200 K, in several functionals alike. Growth counts as the film's where it's near its composition, the precursor doesn't go on depositing with its residues, and no one foreign solid stays favoured, with over one atom a nm² of its foreign elements on the face, through all the doses (in unlimited growth, the precursor's) of the last cycle, or of most of the last ones where they swing. One usually is after some dose, so a real film may be impure. Growth doesn't count as self-limited where a longer dose of the precursor, or of a co-reactant with Al or Zn, was found to raise the deposit steeply, to several layers. All four functionals put every checked deposition from a halide, a carbonyl or RuO4 too far uphill, by about half of its enthalpy's mean size, so a lack of growth, or etching, may be false even where they agree. This model missed our pass mark against published processes (70% of each outcome right, and temperatures within 50 K, better than guessing their median and 75% in order). So did an earlier version, whose cases guided its changes. It ran at its own doses, on flat faces, and is fitted to no case, but wasn't built blind to any. Growth counted, self-limited or not, at any temperature that the paper tried, unless one foreign solid stayed favoured. The figures are rev-vdW-DF2's. Its new cases are too few for a pass. Of 6 processes that grew the metal, it grew it in 3, but all of those are just old cases with one more dose. In 6 that grew an oxide or a nitride, it grew no metal, but nothing else either. For 7 precursors, its temperatures of decomposition were a mean 219 K from the published ones (42% of the absolute temperature; +162 K with its sign), or 120 K (23%; +40 K) if their carbon can become graphite, against 85 K for guessing their median. Many of the published ones are only upper bounds, and one is disputed. On the old cases, which are no test of the changes, it grew the metal in 19 of the 24 that did (RPBE in 4, and rev-vdW-DF2 in 2 if every adsorbate crowds every other), and wrongly in 3 of the 11 that didn't. It was off by 78 K (16%; +58 K) in 18 lowest reported temperatures of growth, against 47 K for guessing, and by 267 K (50%; +255 K) in 8 of decomposition, or 126 K (24%; +37 K) with graphite, against 86 K. Temperatures outside 50 to 650 °C count as those ends, and without graphite 9 of the 15 precursors didn't decompose below 650 °C. Most of the processes that grew the metal burn the ligands of Ru, Rh or Ir, and none confirms the model's growth from a chloride, or of a silicide or an aluminide. The model also missed our pass mark on published processes for Co, Cu, Ni, Pt, W and four nitrides, with no silicide or aluminide among them. They were listed beforehand, but the model was then changed after runs on closely related cycles, and a few weren't calculated. In rev-vdW-DF2 it grew the metal in 13 of 15 that did (7 if every adsorbate crowds every other, and 4 in RPBE), though two of those were only a Cu precursor's own decomposition. The count stayed at 13 until more of nitrogen's steps were added, which made it 14, but that came after these results had been seen, so the gain is no test. It grew the metal in just 2 of 12 more that had been set aside as poorer tests. It grew a conducting nitride in 2 of 10 that did, and only from 450 °C. Of 28 that gave an oxide, another nitride or nothing, it wrongly grew the conductor in 11 (4 with that crowding), and nothing in 14. With O₂ or O₃ as the only co-reactant, all 12 processes of Co, Cu, Ni and W really gave oxides, but it gave the metal in 7. It was off by a mean 122 K (23% of the absolute temperature; +89 K with its sign) in 11 lowest reported temperatures of growth, most of all on the nitrides, against 79 K for guessing their median. In 11 temperatures of decomposition, many only bounds and none on Cu or Ni, it was off by 264 K (51%; +264 K), or 135 K (26%; +84 K) with graphite, against 66 K. Those figures count as 650 °C the 2 that didn't grow below that, and the 7 that didn't decompose (1 with graphite)."], "members": [{"member": "η₂-CuAl(001)", "note": "As the precursor lands, a ligand already lets go of much of its hold on the metal, so its binding includes that, and its first barriers aren't those of the whole molecule. Whether a search finds such a form is partly chance, and can make similar precursors' binding differ by over 2 eV. The precursor's carbon has no sink in the model's main runs, so any that stays shuts the face, and limits the growth by assumption. A lack of deposition by the precursor alone, or a window's upper end, is therefore no sign that it's stable. In the other limit, if its carbon can also become graphite with no barrier, which may be too easy, the precursor alone still stops up to 650 °C in rev-vdW-DF2. Other residues, or fragments that don't reach bare C, can still shut the face, so that is no sign of stability either. Near or below the simulated amounts of F*, DFT's layers rebuild the face or react, so their saturation is unsure, and a real face may go on reacting.", "rev-vdW-DF2": 0.0, "r²SCAN+rVV10": 0.0, "optB88-vdW": 0.0, "RPBE": 0.0}, {"member": "θ-CuAl₂(001)", "note": "The precursor's carbon has no sink in the model's main runs, so any that stays shuts the face, and limits the growth by assumption. A lack of deposition by the precursor alone, or a window's upper end, is therefore no sign that it's stable. In the other limit, if its carbon can also become graphite with no barrier, which may be too easy, the precursor alone still stops up to 650 °C in rev-vdW-DF2. Other residues, or fragments that don't reach bare C, can still shut the face, so that is no sign of stability either. Near or below the simulated amounts of F*, DFT's layers rebuild the face or react, so their saturation is unsure, and a real face may go on reacting.", "rev-vdW-DF2": 0.0, "r²SCAN+rVV10": 0.0, "optB88-vdW": 0.0, "RPBE": 0.0}, {"member": "θ-CuAl₂(101)", "note": "As the precursor lands, a ligand already lets go of much of its hold on the metal, so its binding includes that, and its first barriers aren't those of the whole molecule. Whether a search finds such a form is partly chance, and can make similar precursors' binding differ by over 2 eV. The precursor's carbon has no sink in the model's main runs, so any that stays shuts the face, and limits the growth by assumption. A lack of deposition by the precursor alone, or a window's upper end, is therefore no sign that it's stable. In the other limit, if its carbon can also become graphite with no barrier, which may be too easy, the precursor alone still stops up to 650 °C in rev-vdW-DF2. Other residues, or fragments that don't reach bare C, can still shut the face, so that is no sign of stability either. Near or below the simulated amounts of F*, DFT's layers rebuild the face or react, so their saturation is unsure, and a real face may go on reacting.", "rev-vdW-DF2": 0.0, "r²SCAN+rVV10": 0.0, "optB88-vdW": 0.0, "RPBE": 0.0}], "agreement": {"margin": 25.0, "all methods but RPBE": {"on_each_member's_sign": {"agree": 0, "disagree": 0, "too_close_to_tell": 3}, "on_each_pair's_order": {"agree": 0, "disagree": 0, "too_close_to_tell": 3}}, "all methods": {"on_each_member's_sign": {"agree": 0, "disagree": 0, "too_close_to_tell": 3}, "on_each_pair's_order": {"agree": 0, "disagree": 0, "too_close_to_tell": 3}}, "r²SCAN+rVV10 against rev-vdW-DF2": {"on_each_member's_sign": {"agree": 0, "disagree": 0, "too_close_to_tell": 3}, "on_each_pair's_order": {"agree": 0, "disagree": 0, "too_close_to_tell": 3}, "mean_difference": 0.0, "mean_absolute_difference_as_percent_of_the_mean_size": null, "mean_absolute_difference_in_changes_between_members_as_percent_of_their_mean_size": null}, "optB88-vdW against rev-vdW-DF2": {"on_each_member's_sign": {"agree": 0, "disagree": 0, "too_close_to_tell": 3}, "on_each_pair's_order": {"agree": 0, "disagree": 0, "too_close_to_tell": 3}, "mean_difference": 0.0, "mean_absolute_difference_as_percent_of_the_mean_size": null, "mean_absolute_difference_in_changes_between_members_as_percent_of_their_mean_size": null}, "RPBE against rev-vdW-DF2": {"on_each_member's_sign": {"agree": 0, "disagree": 0, "too_close_to_tell": 3}, "on_each_pair's_order": {"agree": 0, "disagree": 0, "too_close_to_tell": 3}, "mean_difference": 0.0, "mean_absolute_difference_as_percent_of_the_mean_size": null, "mean_absolute_difference_in_changes_between_members_as_percent_of_their_mean_size": null}}}]}